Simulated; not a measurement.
{"formula": "La4AuAl3", "space_group": "P4/mmm", "property": "Bader charges", "method": {"name": "r²SCAN, with Bader's analysis of the density", "program": "our DFT code", "known_error": "In our tests on over 100 crystals, our DFT code's and VASP's mean charges of an element differed by 0.01 e in the median, and by about 0.3 e at most, in perchlorates, where our DFT code's match a calculation with all the electrons."}, "notes": ["Sites are numbered by element in the order of the structure's list, and are given only where an element's atoms differ by 0.05 e or more.", "A Bader charge is not an oxidation state: in a salt it's usually smaller, and in an alloy it also counts how the atoms share the space.", "Our own script averages the atoms' charges, and gives any maximum of the density on a bond between two like atoms of a non-metal or metalloid to those atoms.", "Electrons between the atoms, as in an electride, count as an atom's unless the density has a maximum there.", "The values leave out spin–orbit coupling."], "values": {"mean_charges_e": {"La": 1.17, "Au": -1.37, "Al": -1.11}, "charges_of_unlike_sites_e": {"La1": 1.26, "La2": 1.09}, "mean_basin_volumes_Å3": {"La": 24.8, "Au": 30.5, "Al": 29.9}}, "structure": {"cell": {"a": 3.702, "c": 16.027}, "sites": [["La", "2g", 0, 0, 0.1225], ["La", "2g", 0, 0, 0.3742], ["Au", "1c", 0.5, 0.5, 0], ["Al", "1d", 0.5, 0.5, 0.5], ["Al", "2h", 0.5, 0.5, 0.2467]], "relaxed_in": "r²SCAN", "starting_structure": "a guess, made by putting other elements into a known structure and scaling its cell"}, "ground_state": {"method": "r²SCAN", "program": "our DFT code", "energy_above_hull_meV_per_atom": 92, "magnetic_order": "none"}, "run_times": {"this_property": ["Our DFT code, r²SCAN single point with Bader charges (8 atoms, 507 k-points): 20 s on 4 vCPUs (AMD EPYC)."]}}